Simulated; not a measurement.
{"series": "The 180° wall on (100), with the tetragonal pattern kept and the polar layers in register, moving so that each oxygen stays within its own tetrahedron of cations, in bulk HfO₂ that is strained across its polar axis", "what_changes": "the strain along b", "about": "These values are gathered from the members' own records, and the series may have further members that aren't given here. A pair of members is compared in the methods that have both. The methods disagree on it if two put it in opposite orders, each by more than any stated margin, and it's otherwise too close to tell if one is within that margin. Signs are counted likewise. A percentage is null where the mean size is within the margin. Agreement between methods doesn't show that they're right.", "quantities": [{"quantity": "the wall's energy, in mJ/m²", "methods_and_checks": ["Plane-wave PAW DFT at 0 K in the DFT code. r²SCAN+rVV10, r²SCAN and PBEsol each have their own structures, and the LDA and HSE06 are single points on the first's, scaled to their own lattices. No directly measured wall energy was found to check these against."], "members": [{"member": "0%", "r²SCAN+rVV10": 275.9, "r²SCAN": 247.8, "PBEsol": 239.3, "LDA": 265.4, "HSE06": 219.9}, {"member": "+1.5%", "r²SCAN+rVV10": 241.6, "r²SCAN": 214.2, "PBEsol": 208.9, "LDA": 235.3, "HSE06": 188.1}, {"member": "+3%", "note": "So this form may be only metastable.", "r²SCAN": 185.3, "PBEsol": 183.7, "LDA": 211.4, "HSE06": 161.0}]}, {"quantity": "the barrier to one step of the whole wall, in mJ/m²", "methods_and_checks": ["Plane-wave PAW DFT at 0 K in the DFT code. r²SCAN+rVV10, r²SCAN and PBEsol each have their own structures, and the LDA and HSE06 are single points on the first's, scaled to their own lattices. These barriers are for a periodic cell, and none has been checked against a measurement. In AlN eight defects' effects on one changed by 100% of their mean size, on average, in a cell of twice the area."], "members": [{"member": "0%", "r²SCAN+rVV10": 112.8, "r²SCAN": 116.1, "PBEsol": 117.4, "LDA": 119.0, "HSE06": 118.9}, {"member": "+1.5%", "r²SCAN+rVV10": 119.6, "r²SCAN": 121.9, "PBEsol": 123.2, "LDA": 126.0, "HSE06": 126.5}, {"member": "+3%", "note": "So this form may be only metastable.", "r²SCAN+rVV10": 128.6, "r²SCAN": 132.3, "PBEsol": 132.4, "LDA": 135.2, "HSE06": 137.1}], "agreement": {"margin": 2.0, "all methods": {"on_each_member's_sign": {"agree": 3, "disagree": 0}, "on_each_pair's_order": {"agree": 3, "disagree": 0}}, "r²SCAN against r²SCAN+rVV10": {"on_each_member's_sign": {"agree": 3, "disagree": 0}, "on_each_pair's_order": {"agree": 3, "disagree": 0}, "mean_difference": 3.1, "mean_absolute_difference_as_percent_of_the_mean_size": 2.6, "mean_absolute_difference_in_changes_between_members_as_percent_of_their_mean_size": 8.9}, "PBEsol against r²SCAN+rVV10": {"on_each_member's_sign": {"agree": 3, "disagree": 0}, "on_each_pair's_order": {"agree": 3, "disagree": 0}, "mean_difference": 4.0, "mean_absolute_difference_as_percent_of_the_mean_size": 3.3, "mean_absolute_difference_in_changes_between_members_as_percent_of_their_mean_size": 6.3}, "LDA against r²SCAN+rVV10": {"on_each_member's_sign": {"agree": 3, "disagree": 0}, "on_each_pair's_order": {"agree": 3, "disagree": 0}, "mean_difference": 6.4, "mean_absolute_difference_as_percent_of_the_mean_size": 5.3, "mean_absolute_difference_in_changes_between_members_as_percent_of_their_mean_size": 2.5}, "HSE06 against r²SCAN+rVV10": {"on_each_member's_sign": {"agree": 3, "disagree": 0}, "on_each_pair's_order": {"agree": 3, "disagree": 0}, "mean_difference": 7.17, "mean_absolute_difference_as_percent_of_the_mean_size": 6.0, "mean_absolute_difference_in_changes_between_members_as_percent_of_their_mean_size": 15.2}}}]}